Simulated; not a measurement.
{"formula": "La3AgSiTe7", "space_group": "P6_3", "property": "Bader charges", "method": {"name": "r²SCAN+rVV10, with Bader's analysis of the density", "program": "our DFT code", "known_error": "In our tests on over 100 crystals, our DFT code's and VASP's mean charges of an element differed by 0.01 e in the median, and by about 0.3 e at most, in perchlorates, where our DFT code's match a calculation with all the electrons."}, "notes": ["Sites are numbered by element in the order of the structure's list, and are given only where an element's atoms differ by 0.05 e or more.", "A Bader charge is not an oxidation state: in a salt it's usually smaller, and in an alloy it also counts how the atoms share the space.", "Our own script averages the atoms' charges, and gives any maximum of the density on a bond between two like atoms of a non-metal or metalloid to those atoms.", "The values leave out spin–orbit coupling.", "The remaining notes are on the crystal's structure and ground state.", "r²SCAN+rVV10 puts Cu's and Ag's filled d levels too high, so such a compound's gap is typically 0.6 to 1.1 eV too narrow, and can close.", "With spin–orbit coupling a gap in r²SCAN+rVV10 is usually too narrow, so it needn't be nearer the real one than the gap without."], "caution": "The crystal's structure or ground state is in some doubt; see the notes after the results.", "structure": {"cell": {"a": 11.551, "c": 6.553}, "sites": [["Ag", "2a", 0, 0, 0], ["La", "6c", 0.1283, 0.3562, 0.0327], ["Si", "2b", "1/3", "2/3", 0.6221], ["Te", "2b", "1/3", "2/3", 0.2425], ["Te", "6c", 0.0962, 0.2672, 0.5195], ["Te", "6c", 0.1027, 0.5823, 0.7731]], "relaxed_in": "r²SCAN+rVV10", "starting_structure": "a guess, made by putting other elements into another crystal's structure, and relaxing or resizing it with learned potentials"}, "values": {"mean_charges_e": {"Ag": 0.0, "La": 1.74, "Si": 0.88, "Te": -0.87}, "charges_of_unlike_sites_e": {"Te1": -0.85, "Te2": -0.95, "Te3": -0.79}, "mean_basin_volumes_Å3": {"Ag": 22.0, "La": 23.3, "Si": 15.2, "Te": 38.8}}, "ground_state": {"method": "r²SCAN+rVV10", "program": "our DFT code", "energy_above_hull_meV_per_atom": 0, "magnetic_order": "none"}, "notes_on_the_results": {"notes": ["The remaining notes are on the crystal's structure and ground state.", "The ground state's band edges weren't searched for again with spin–orbit coupling, so its gap with that may be too wide."]}, "run_times": {"this_property": ["Our DFT code, r²SCAN+rVV10 single point with Bader charges (24 atoms, 96 k-points): 44 s on 16 vCPUs (AMD EPYC)."]}}